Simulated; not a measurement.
{"material": "amorphous Ge₃₇Sb₆Si₆Se₃₆.₇Te₁₄.₃", "family": "chalcogenide glasses", "design": {"Ge": 37, "As": 0, "Sb": 6, "Si": 6, "Ga": 0, "chalcogens": {"Se": 72, "Te": 28}}, "nominal_atomic_percent": {"Ge": 37, "Sb": 6, "Si": 6, "Se": 36.72, "Te": 14.28}, "method": "One small cell of this glass, which a learned potential quenched from the melt. r²SCAN-D3 in the DFT code relaxed the atoms without spin, in a cell whose volume the potential had set, and HSE06 was run on the result. A gap lies between a cell's highest filled and lowest empty levels at Γ. The gap without tail states leaves about four orbitals per hundred atoms out of each band. The formation energy is from the elements' crystals, with no correction. The quench is many orders of magnitude faster than any real melt's, and the glass has no hydrogen or pores, so a deposited film may be denser or lighter. This composition may crystallise or unmix when it is really melted. In tests r²SCAN-D3 lowered the potential's resting cells by 20 to 75 meV/atom, so the potential's structures are approximate.", "check_against_measurements": "None of these values has been checked against measurements.", "atoms_in_the_cell": {"Ge": 29, "Sb": 6, "Se": 29, "Si": 4, "Te": 11}, "shows_crystalline_order": false, "formation_energy_ev_per_atom": -0.091, "r2scan_gap_ev": 0.717, "r2scan_gap_without_tail_states_ev": 1.214, "hse06_gap_ev": 1.018, "hse06_gap_without_tail_states_ev": 1.55, "relaxation": {"converged": true, "steps": 15, "energy_change_ev": -2.124, "largest_force_left_ev_per_angstrom": 0.065}, "structure_from_the_learned_potential": {"cubic_cell_side_angstrom": 13.232, "positions_angstrom": {"Ge": [[10.358, 7.852, 0.617], [12.519, 7.343, 10.978], [8.025, 7.602, 8.531], [6.869, 0.355, 12.168], [2.939, 6.806, 11.362], [4.239, 0.533, 5.747], [2.111, 5.168, 9.654], [3.219, 4.726, 5.919], [8.449, 1.69, 4.963], [2.186, 12.421, 6.76], [0.218, 5.646, 8.148], [10.689, 8.977, 5.774], [8.026, 9.893, 9.815], [3.877, 10.179, 8.788], [12.482, 2.213, 9.142], [10.059, 3.906, 12.525], [12.268, 4.972, 11.868], [11.859, 1.336, 5.719], [3.646, 0.196, 12.969], [3.641, 1.36, 1.894], [6.229, 11.069, 8.421], [1.849, 8.372, 5.341], [4.658, 2.906, 4.977], [1.614, 7.064, 1.285], [4.085, 1.33, 9.031], [0.535, 1.345, 0.112], [9.433, 11.313, 1.543], [7.56, 6.257, 5.678], [10.294, 2.886, 1.656]], "Sb": [[0.968, 3.145, 11.232], [6.291, 11.953, 3.169], [6.235, 5.088, 11.019], [5.365, 3.34, 2.412], [12.926, 10.964, 6.737], [6.62, 12.543, 6.034]], "Se": [[10.597, 3.079, 4.652], [5.261, 11.754, 12.596], [8.933, 11.942, 12.22], [3.972, 4.685, 8.249], [2.665, 12.372, 9.191], [9.555, 10.716, 8.098], [8.814, 10.095, 4.499], [11.428, 0.708, 0.701], [1.664, 9.695, 3.121], [8.135, 5.315, 9.323], [6.209, 7.775, 6.917], [3.968, 2.043, 11.46], [1.42, 2.161, 2.171], [10.388, 0.963, 7.691], [5.454, 9.461, 3.349], [3.158, 5.499, 0.134], [11.725, 10.142, 0.978], [9.72, 6.832, 6.75], [9.556, 2.157, 10.898], [12.924, 7.894, 8.659], [3.743, 12.741, 3.476], [7.842, 6.502, 3.329], [10.391, 8.285, 11.41], [11.803, 7.816, 3.854], [3.453, 10.185, 6.334], [12.118, 12.404, 10.539], [8.081, 9.221, 0.92], [1.5, 12.454, 12.837], [11.481, 4.408, 8.68]], "Si": [[11.261, 12.192, 8.398], [12.639, 9.755, 3.059], [10.529, 0.293, 11.804], [7.6, 8.755, 3.124]], "Te": [[6.903, 3.654, 6.225], [7.732, 1.725, 2.243], [8.012, 5.403, 13.203], [0.618, 5.14, 5.618], [6.636, 0.302, 9.323], [12.576, 5.511, 1.213], [5.339, 7.777, 10.965], [0.926, 1.981, 6.957], [3.938, 6.785, 4.51], [1.248, 8.693, 12.197], [12.094, 12.05, 4.295]]}}, "structure_relaxed_by_dft": {"cubic_cell_side_angstrom": 13.232, "positions_angstrom": {"Ge": [[10.23, 7.751, 0.687], [12.332, 7.215, 11.047], [7.941, 7.701, 8.388], [6.964, 0.4, 12.279], [2.815, 6.725, 11.201], [4.201, 0.502, 5.79], [2.049, 5.157, 9.379], [3.206, 4.884, 5.761], [8.758, 1.944, 5.03], [1.932, 13.016, 6.9], [0.107, 5.749, 8.009], [10.615, 8.949, 5.761], [8.023, 9.94, 9.652], [3.597, 10.175, 8.528], [12.622, 2.236, 8.931], [10.133, 3.724, 12.551], [12.257, 4.841, 11.803], [11.814, 1.614, 5.335], [3.71, 0.248, 13.065], [3.715, 1.469, 1.979], [6.019, 10.947, 8.316], [2.016, 8.459, 5.312], [4.647, 2.92, 5.031], [1.675, 6.63, 1.329], [4.261, 1.214, 9.091], [0.627, 1.561, 0.327], [9.453, 11.163, 1.67], [7.482, 6.192, 5.636], [10.609, 2.877, 1.686]], "Sb": [[1.225, 3.279, 11.23], [6.38, 11.875, 3.342], [6.224, 5.171, 11.035], [5.396, 3.463, 2.484], [0.084, 10.993, 6.896], [6.626, 12.584, 6.183]], "Se": [[10.593, 3.707, 5.047], [5.439, 11.878, 13.149], [8.928, 11.933, 12.279], [3.975, 5.143, 8.057], [2.591, 12.561, 9.189], [9.364, 11.06, 7.866], [8.715, 10.021, 4.327], [11.492, 0.613, 0.741], [1.594, 9.245, 2.892], [8.054, 5.463, 9.296], [6.133, 7.752, 6.759], [4.139, 1.978, 11.483], [1.538, 2.195, 2.551], [10.708, 1.069, 7.687], [5.342, 9.457, 3.157], [2.757, 4.895, 12.839], [11.711, 9.995, 1.078], [9.571, 6.785, 6.745], [9.713, 2.052, 10.841], [12.714, 7.933, 8.758], [3.839, 12.792, 3.48], [7.745, 6.392, 3.264], [10.336, 8.327, 11.486], [11.625, 7.608, 3.953], [3.592, 10.307, 6.075], [12.151, 12.323, 10.53], [8.019, 9.173, 0.832], [1.561, 12.559, 13.093], [11.512, 4.432, 8.709]], "Si": [[11.317, 12.161, 8.341], [12.602, 9.497, 3.165], [10.582, 0.188, 11.826], [7.447, 8.659, 3.018]], "Te": [[6.944, 3.562, 6.305], [7.753, 1.854, 2.423], [8.055, 5.208, 13.187], [0.608, 5.42, 5.472], [6.638, 0.036, 9.516], [12.495, 5.318, 1.198], [5.214, 7.77, 11.403], [0.991, 2.291, 6.662], [3.996, 6.803, 4.259], [1.144, 8.418, 12.373], [12.14, 11.669, 4.436]]}}, "run_times": ["a learned potential's quench at 0.5 K/ps in LAMMPS, 4 melts to a run, 4 runs (400 atoms): 6,237 to 6,604 s each on 4 vCPUs (AMD EPYC).", "a learned potential's quench of 6 small cells in LAMMPS (78 atoms): 267 s on 4 vCPUs (AMD EPYC).", "r²SCAN-D3 relaxation, 6 runs (78 to 81 atoms): 95 to 190 s each on 16 vCPUs (AMD EPYC).", "r²SCAN-D3 single point, 6 runs (78 to 81 atoms): 13 to 15 s each on 16 vCPUs (AMD EPYC).", "HSE06 single point, 6 runs (78 to 81 atoms): 36 to 54 s each on 16 vCPUs (AMD EPYC)."]}